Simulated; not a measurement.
{"material": "I-42d MgSiAs₂(001) on I-42m Cu₂ZnSiTe₄(001)", "family": "junctions of semiconductors and insulators", "design": {"substrate": "Cu2ZnSiTe4", "film": "MgSiAs2", "fit": 1}, "method": "One abrupt interface between two stoichiometric slabs in vacuum, at 0 K, with the film strained to the substrate. Indices are on the axes of each space group's standard setting. Each crystal was relaxed beforehand in r²SCAN+rVV10 in VASP. The learned potential PET-MAD ranked its faces and endings, and with D3 chose the arrangement, and but for magnetic metals and some other magnets set the film's thinning and inner displacements and each slab's far face, which DFT holds as they are. r²SCAN+rVV10 in our DFT code (PAW, 480 eV, dipole correction) relaxed up to 6 Å on each side of the interface, and the same atoms of each slab alone, for up to three pairs of endings. The values are those of the pair with the highest work of separation less the cost of its two cuts, which is the potential's less what the bare slabs gain in DFT. Band edges are those of the unstrained bulk crystals in HSE06, plus any spin–orbit shift from r²SCAN in VASP, lined up by the atoms' potentials in each slab's middle, and followed to the interface along any field there.", "check_against_measurements": {"summary": "The valence offsets were compared with published measurements on 103 pairs, whatever face was measured, and the conduction offsets on 40, many of them derived from measured gaps. They were 0.91 and 0.93 eV off (root mean square). Half of the valence offsets were within 0.38 eV, but 19 missed by over 1 eV, and the worst by 3.9 eV. Sorted afterwards, those with a face that is said to be made neutral by a partly filled plane, or with a warning of a field, did no better than predicting no change, and those with a gap of over 6 eV were about 1.2 eV off. The work and the dipole are unchecked. About a fifth of the library was added after this comparison: most of its magnets, ordered alloys and semimetals, every crystal of over 24 atoms, and those with Pr, Nd or a noble gas.", "properties": {"valence offset": {"bar": "missed, with a mean error in a change of 0.92 eV, against a bar of 0.35 and 1.76 for predicting no change", "least_change_taken_as_resolved": "0.95 eV"}, "conduction offset": {"bar": "missed, with a mean error in a change of 0.70 eV, against a bar of 0.35 and 1.42 for predicting no change", "least_change_taken_as_resolved": "0.95 eV"}}}, "warnings": ["Nothing tests how far the two crystals would react in time, or whether this interface could be grown. Other faces, endings or oxygen contents can give very different values."], "caution": "Some of these results are doubtful; see the notes after them.", "substrate": {"formula": "Cu2ZnSiTe4", "space_group": "I-42m", "lattice_lengths_A": [5.952, 5.952, 11.845], "face": "(001)", "cells_in_the_ending": 1, "outer_planes_before_relaxing": "Cu, Te₂ at 1.4 Å, ZnSi at 3.0 Å (the cut goes through a plane of Cu₂, and leaves it partly filled, with Cu)", "on_the_relaxed_bare_face": "each element's outermost atom lies at a depth of 0.0 Å for Cu, 0.2 Å for Te, 1.7 Å for Zn and 1.8 Å for Si", "hse06_gap_eV": 0.88, "r2scan_rvv10_gap_without_spin_orbit_coupling_eV": 0.5, "spin_orbit_coupling_included": true, "bare_ionisation_energy_eV": 4.71, "bare_electron_affinity_eV": 3.83}, "film": {"formula": "MgSiAs2", "space_group": "I-42d", "lattice_lengths_A": [5.901, 5.901, 10.67], "face": "(001)", "cells_in_the_ending": 1, "outer_planes_before_relaxing": "As, MgSi at 1.3 Å, As₂ at 2.7 Å (the cut goes through a plane of As₂, and leaves it partly filled, with As)", "on_the_relaxed_bare_face": "each element's outermost atom lies at a depth of 0.0 Å for As, 1.3 Å for Mg and 1.6 Å for Si", "note": "The lattice lengths are the unstrained crystal's, and the bare levels the strained film's.", "hse06_gap_eV": 1.76, "r2scan_rvv10_gap_without_spin_orbit_coupling_eV": 1.47, "spin_orbit_coupling_included": true, "bare_ionisation_energy_eV": 5.83, "bare_electron_affinity_eV": 4.07}, "fit": "1 cell of MgSiAs₂(001) on 1 of Cu₂ZnSiTe₄(001), with [100] along [100], in 35.4 Å² and 68 atoms; the film is strained by +0.9% and +0.9% in the plane and −1.2% along its normal", "values": {"valence_offset_eV": 0.13, "conduction_offset_eV": 1.01, "work_of_separation_J_per_m2": 0.83, "shortest_distance_across_A": 2.31, "interface_dipole_eV": 1.25, "alignment": "between types I and II, as the two valence edges are nearly level"}, "standard_errors": {}, "definitions": {"valence_offset_eV": "The film's valence edge less the substrate's.", "conduction_offset_eV": "The film's conduction edge less the substrate's.", "work_of_separation_J_per_m2": "The energy to part the interface into two relaxed slabs, with the film still strained.", "shortest_distance_across_A": "The shortest distance between an atom of the substrate and one of the film.", "interface_dipole_eV": "How far joining raises the film's levels against the substrate's, from where a common vacuum level puts them."}, "search": ["the learned potential PET-MAD, with D3's dispersion, relaxed 32 placings, and has a work of separation of 0.81 J/m² for this one", "Cu₂ZnSiTe₄ ends, before relaxing and in one cell of its face, in Cu, Te₂ at 1.4 Å, ZnSi at 3.0 Å (the cut goes through a plane of Cu₂, and leaves it partly filled, with Cu)", "MgSiAs₂ ends, before relaxing and in one cell of its face, in As, MgSi at 1.3 Å, As₂ at 2.7 Å (the cut goes through a plane of As₂, and leaves it partly filled, with As)"], "other_endings": [], "bonding": "shortest distance across 2.31 Å (Si–Cu, the film's atom first); contacts within 1.17 times their covalent radii and 0.7 Å of both atoms' shortest: Si–Cu 2.8 per nm² at 2.31 Å, As–Cu 2.8 per nm² at 2.45 Å, As–Te 2.8 per nm² at 2.61 Å, Mg–Cu 2.8 per nm² at 2.87 Å, Mg–Te 2.8 per nm² at 3.17 Å", "structure": {"cell_A": [[5.952, 0.0, 0.0], [0.0, 5.952, 0.0], [0.0, 0.0, 60.48]], "symbols": "Cu Te Te Zn Si Te Te Cu Cu Te Te Zn Si Te Te Cu Cu Te Te Zn Si Te Te Cu Cu Te Te Zn Si Te Te Cu As Mg Si As As Mg Si As As Mg Si As As Mg Si As As Mg Si As As Mg Si As As Mg Si As As Mg Si As As Mg Si As", "substrate_atoms": 32, "positions_from_the_learned_potential_A": [[2.96, 0.04, 6.85], [1.22, 4.36, 6.99], [4.75, 1.61, 6.99], [2.97, 2.97, 8.49], [5.95, 5.95, 8.56], [4.49, 4.51, 10.09], [1.46, 1.44, 10.09], [5.95, 2.98, 11.52], [2.98, 5.95, 11.52], [4.42, 1.54, 12.94], [1.54, 4.42, 12.94], [5.95, 5.95, 14.48], [2.98, 2.98, 14.48], [1.54, 1.54, 16.01], [4.42, 4.42, 16.01], [2.98, 5.95, 17.44], [5.95, 2.98, 17.44], [1.44, 4.51, 18.86], [4.51, 1.44, 18.86], [2.98, 2.98, 20.4], [5.95, 5.95, 20.4], [4.51, 4.51, 21.94], [1.44, 1.44, 21.94], [5.95, 2.98, 23.36], [2.98, 5.95, 23.36], [4.46, 1.5, 24.83], [1.54, 4.41, 24.78], [5.95, 5.8, 26.4], [2.98, 2.97, 26.31], [1.22, 1.81, 27.74], [4.15, 4.56, 27.91], [4.67, 2.85, 29.76], [1.39, 4.06, 53.63], [3.34, 4.85, 52.18], [0.99, 2.71, 51.96], [5.08, 3.48, 50.8], [2.19, 0.97, 50.89], [0.62, 5.27, 49.55], [3.62, 2.21, 49.44], [4.9, 0.74, 48.14], [2.32, 3.74, 48.2], [0.64, 2.23, 46.85], [3.62, 5.2, 46.86], [2.13, 0.52, 45.54], [5.1, 3.94, 45.53], [3.62, 2.23, 44.21], [0.64, 5.21, 44.22], [1.91, 3.72, 42.9], [5.32, 0.74, 42.9], [3.62, 5.21, 41.58], [0.64, 2.23, 41.59], [5.11, 3.5, 40.27], [2.13, 0.96, 40.26], [0.64, 5.21, 38.94], [3.62, 2.23, 38.95], [4.89, 0.74, 37.63], [2.35, 3.71, 37.63], [0.64, 2.23, 36.31], [3.62, 5.2, 36.32], [2.15, 0.55, 35.01], [5.1, 3.92, 35.0], [3.67, 2.19, 33.61], [0.65, 5.22, 33.73], [1.91, 3.75, 32.42], [5.36, 0.64, 32.28], [3.5, 5.19, 30.89], [0.54, 2.36, 31.07], [2.58, 1.56, 29.96]], "relaxed_positions_A": [[2.96, 0.04, 6.85], [1.22, 4.36, 6.99], [4.75, 1.61, 6.99], [2.97, 2.97, 8.49], [5.95, 5.95, 8.56], [4.49, 4.51, 10.09], [1.46, 1.44, 10.09], [5.95, 2.98, 11.52], [2.98, 5.95, 11.52], [4.42, 1.54, 12.94], [1.54, 4.42, 12.94], [5.95, 5.95, 14.48], [2.98, 2.98, 14.48], [1.54, 1.54, 16.01], [4.42, 4.42, 16.01], [2.98, 5.95, 17.44], [5.95, 2.98, 17.44], [1.44, 4.51, 18.86], [4.51, 1.44, 18.86], [2.98, 2.98, 20.4], [5.95, 5.95, 20.4], [4.51, 4.51, 21.94], [1.44, 1.44, 21.94], [5.95, 2.98, 23.36], [2.98, 5.95, 23.36], [4.46, 1.5, 24.81], [1.54, 4.4, 24.75], [5.95, 5.78, 26.37], [2.97, 2.97, 26.3], [1.22, 1.79, 27.75], [4.15, 4.56, 27.89], [4.66, 2.84, 29.75], [1.39, 4.05, 53.67], [3.34, 4.85, 52.22], [1.0, 2.71, 51.99], [5.08, 3.48, 50.84], [2.2, 0.97, 50.92], [0.62, 5.26, 49.59], [3.63, 2.21, 49.48], [4.9, 0.74, 48.17], [2.33, 3.74, 48.23], [0.65, 2.23, 46.89], [3.62, 5.2, 46.89], [2.14, 0.52, 45.57], [5.11, 3.93, 45.57], [3.62, 2.23, 44.25], [0.65, 5.2, 44.26], [1.92, 3.72, 42.94], [5.33, 0.74, 42.94], [3.62, 5.2, 41.62], [0.65, 2.23, 41.62], [5.11, 3.5, 40.3], [2.13, 0.96, 40.3], [0.65, 5.2, 38.98], [3.62, 2.23, 38.99], [4.89, 0.74, 37.67], [2.35, 3.71, 37.67], [0.65, 2.23, 36.35], [3.62, 5.2, 36.35], [2.15, 0.55, 35.04], [5.11, 3.92, 35.03], [3.68, 2.19, 33.65], [0.65, 5.22, 33.76], [1.92, 3.74, 32.44], [5.37, 0.65, 32.29], [3.52, 5.19, 30.93], [0.54, 2.38, 31.08], [2.58, 1.56, 29.97]], "largest_force_eV_per_A": 0.025}, "notes_on_the_results": {"known_limit": "Our DFT code often warns that a k-mesh, which is shifted off Γ, lacks the crystal's symmetry. For 107 bulk crystals with that warning, the HSE06 gaps were within 0.1 eV of VASP's. Its effect on the slabs is untested. ", "warnings": ["Cu₂ZnSiTe₄'s bare levels, and so the dipole, are those of its partly filled plane, and may be far from a real surface's. So may the line-up, where the crystals hardly bond.", "MgSiAs₂'s bare levels, and so the dipole, are those of its partly filled plane, and may be far from a real surface's. So may the line-up, where the crystals hardly bond.", "The joined cell has rearranged, moving an atom of Cu in Cu₂ZnSiTe₄ by 1.4 Å, and another search could end elsewhere.", "The crystals have begun to react or mix, and the values include that. These atoms have lost at least half of their shortest bonds to their own crystal, and are bonded to the other: 1 Cu of Cu₂ZnSiTe₄ (from Te to Si).", "Alone, the slab of Cu₂ZnSiTe₄ has rearranged, moving an atom of Cu by 1.2 Å. Its bare levels are that slab's, and the work is measured against it."]}, "run_times": ["structure search with the learned potential PET-MAD and D3 (68 atoms): 141 s on 16 vCPUs (AMD EPYC).", "r²SCAN+rVV10 potentials and edges of a bulk crystal in our DFT code, 2 runs (8 atoms): 8 to 14 s each on 16 vCPUs (AMD EPYC, Intel Xeon).", "HSE06 band edges of a bulk crystal in our DFT code, 2 runs (8 atoms): 16 to 17 s each on 16 vCPUs (AMD EPYC).", "r²SCAN+rVV10 relaxation of a slab in our DFT code, 3 runs (32 to 68 atoms): 75 to 272 s each on 16 vCPUs (Intel Xeon).", "r²SCAN+rVV10 single point of a slab in our DFT code, 3 runs (32 to 68 atoms): 27 to 129 s each on 16 vCPUs (Intel Xeon)."]}